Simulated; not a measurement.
{"material": "amorphous Si₈₅Sc₁₅ oxynitride with 27% N", "family": "silicate, aluminate and oxynitride glasses", "design": {"Al": 0, "Mg": 0, "Sr": 0, "La": 0, "Y": 0, "Sc": 15, "Ta": 0, "Ti": 0, "nitrogen": 27}, "nominal_atomic_percent": {"Si": 31.53, "Sc": 5.56, "O": 45.92, "N": 16.98}, "method": "One small cell of this glass, which a learned potential quenched from the melt. r²SCAN in the DFT code relaxed the atoms without spin, in a cell whose volume the potential had set, and HSE06 was run on the result. A gap lies between a cell's highest filled and lowest empty levels at Γ, so tail and defect states count. The formation energy is from the elements' crystals and O₂ and N₂ molecules, with no correction. The quench is many orders of magnitude faster than any real melt's, and the glass has no hydrogen or pores, so a deposited film may be denser or lighter. This composition may crystallise, unmix or lose nitrogen when it is really melted.", "check_against_measurements": "None of these values has been checked against measurements.", "atoms_in_the_cell": {"N": 14, "O": 37, "Sc": 4, "Si": 26}, "shows_crystalline_order": false, "formation_energy_ev_per_atom": -2.391, "r2scan_gap_ev": 3.569, "hse06_gap_ev": 4.741, "relaxation": {"converged": true, "steps": 9, "energy_change_ev": -0.146, "largest_force_left_ev_per_angstrom": 0.031}, "structure_from_the_learned_potential": {"cubic_cell_side_angstrom": 10.21, "positions_angstrom": {"N": [[0.846, 7.522, 5.256], [7.662, 5.265, 7.252], [3.176, 2.293, 0.27], [1.107, 4.914, 4.347], [9.938, 6.741, 2.734], [0.275, 2.036, 3.985], [5.131, 9.43, 6.948], [8.326, 6.669, 5.084], [1.722, 1.759, 8.099], [9.132, 3.264, 5.616], [4.947, 7.514, 0.885], [3.691, 7.557, 8.305], [6.574, 3.477, 9.29], [5.526, 6.862, 6.125]], "O": [[6.299, 9.046, 4.464], [5.15, 2.712, 1.827], [4.248, 0.174, 1.866], [4.938, 5.103, 8.063], [6.635, 9.092, 9.505], [7.983, 0.888, 4.598], [5.701, 4.953, 1.238], [7.023, 0.844, 7.834], [0.222, 5.336, 6.871], [2.694, 1.9, 2.896], [4.655, 2.016, 8.334], [2.37, 9.632, 6.768], [2.857, 5.895, 6.337], [2.543, 8.262, 0.604], [8.862, 9.949, 0.403], [6.584, 1.232, 0.116], [3.775, 8.46, 4.698], [1.373, 4.121, 9.353], [6.759, 6.273, 9.522], [9.014, 8.989, 3.798], [10.102, 0.634, 6.346], [7.541, 8.251, 7.203], [1.522, 5.041, 1.671], [8.481, 1.877, 1.87], [3.483, 10.117, 9.061], [8.836, 4.382, 3.233], [0.656, 0.393, 1.827], [2.332, 7.226, 3.182], [8.543, 4.738, 0.855], [1.763, 9.809, 3.925], [9.442, 3.308, 8.161], [0.535, 9.509, 8.604], [3.136, 5.719, 10.089], [0.577, 6.651, 9.924], [7.01, 9.747, 2.164], [7.428, 6.744, 1.966], [0.008, 1.996, 10.135]], "Sc": [[0.567, 8.575, 0.06], [3.877, 8.577, 2.236], [4.443, 3.932, 0.044], [7.169, 3.244, 1.229]], "Si": [[6.236, 1.898, 8.82], [6.246, 6.435, 0.867], [9.473, 7.492, 4.291], [3.205, 1.521, 9.012], [3.645, 7.319, 10.019], [9.594, 1.103, 1.065], [1.281, 5.892, 5.795], [1.07, 0.265, 7.432], [5.228, 8.46, 5.52], [9.346, 1.577, 5.236], [3.637, 9.186, 7.747], [3.861, 1.729, 1.734], [1.378, 1.02, 3.193], [0.578, 2.812, 8.892], [4.23, 6.31, 7.173], [7.58, 9.753, 3.726], [7.197, 9.979, 0.558], [8.69, 5.666, 2.159], [7.332, 6.769, 6.371], [10.006, 3.735, 4.194], [9.11, 4.343, 6.945], [6.588, 4.991, 8.531], [1.496, 5.407, 0.072], [2.115, 8.346, 4.497], [6.623, 9.422, 7.873], [1.227, 5.962, 2.967]]}}, "structure_relaxed_by_dft": {"cubic_cell_side_angstrom": 10.21, "positions_angstrom": {"N": [[0.855, 7.521, 5.22], [7.679, 5.294, 7.249], [3.108, 2.261, 0.324], [1.111, 4.931, 4.337], [9.953, 6.78, 2.698], [0.284, 2.034, 3.99], [5.117, 9.443, 6.966], [8.318, 6.698, 5.049], [1.691, 1.731, 8.133], [9.153, 3.287, 5.599], [4.935, 7.447, 0.871], [3.711, 7.553, 8.291], [6.594, 3.488, 9.275], [5.538, 6.881, 6.094]], "O": [[6.302, 9.06, 4.473], [5.131, 2.681, 1.783], [4.226, 0.136, 1.82], [4.959, 5.109, 8.021], [6.654, 9.112, 9.539], [7.973, 0.903, 4.634], [5.721, 4.901, 1.255], [7.0, 0.836, 7.846], [0.235, 5.337, 6.861], [2.744, 1.882, 2.965], [4.631, 2.059, 8.448], [2.352, 9.64, 6.79], [2.857, 5.924, 6.337], [2.532, 8.223, 0.567], [8.887, 9.937, 0.458], [6.621, 1.26, 0.129], [3.775, 8.468, 4.728], [1.33, 4.12, 9.351], [6.745, 6.26, 9.53], [9.005, 9.015, 3.78], [10.092, 0.634, 6.354], [7.524, 8.269, 7.196], [1.504, 5.052, 1.661], [8.487, 1.865, 1.925], [3.47, 10.106, 9.08], [8.893, 4.403, 3.213], [0.706, 0.45, 1.803], [2.374, 7.22, 3.163], [8.571, 4.744, 0.833], [1.768, 9.79, 3.887], [9.425, 3.301, 8.123], [0.519, 9.485, 8.617], [3.126, 5.687, 10.068], [0.563, 6.646, 9.897], [6.994, 9.781, 2.181], [7.421, 6.716, 1.976], [10.125, 2.019, 10.131]], "Sc": [[0.538, 8.546, 0.078], [3.879, 8.54, 2.182], [4.448, 3.863, 0.072], [7.198, 3.258, 1.204]], "Si": [[6.24, 1.904, 8.834], [6.248, 6.382, 0.878], [9.471, 7.516, 4.264], [3.165, 1.501, 9.065], [3.644, 7.279, 9.992], [9.596, 1.115, 1.099], [1.29, 5.9, 5.783], [1.044, 0.251, 7.447], [5.233, 8.486, 5.533], [9.352, 1.596, 5.239], [3.625, 9.192, 7.759], [3.845, 1.699, 1.749], [1.398, 1.034, 3.203], [0.54, 2.801, 8.894], [4.255, 6.316, 7.143], [7.578, 9.783, 3.742], [7.22, 10.012, 0.582], [8.716, 5.672, 2.138], [7.342, 6.778, 6.347], [10.03, 3.741, 4.184], [9.113, 4.361, 6.926], [6.598, 4.999, 8.516], [1.484, 5.403, 0.064], [2.138, 8.335, 4.47], [6.619, 9.419, 7.898], [1.234, 5.982, 2.957]]}}, "run_times": ["a learned potential's quench at 7 K/ps in LAMMPS, 4 melts to a run, 4 runs (399 to 402 atoms): 5,190 to 5,293 s each on 4 vCPUs (AMD EPYC).", "a learned potential's quench of 6 small cells in LAMMPS (81 atoms): 215 s on 4 vCPUs (AMD EPYC).", "r²SCAN relaxation, 6 runs (78 to 81 atoms): 31 to 63 s each on 16 vCPUs (AMD EPYC).", "r²SCAN single point, 6 runs (78 to 81 atoms): 5 to 13 s each on 16 vCPUs (AMD EPYC).", "HSE06 single point, 6 runs (78 to 81 atoms): 12 to 22 s each on 16 vCPUs (AMD EPYC)."]}